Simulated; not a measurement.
{"formula": "KBeAcF6", "space_group": "P2_1/m", "property": "Bader charges", "method": {"name": "r²SCAN, with Bader's analysis of the density", "program": "our DFT code", "known_error": "In our tests on over 100 crystals, our DFT code's and VASP's mean charges of an element differed by 0.01 e in the median, and by about 0.3 e at most, in perchlorates, where our DFT code's match a calculation with all the electrons."}, "notes": ["A Bader charge is not an oxidation state: in a salt it's usually smaller, and in an alloy it also counts how the atoms share the space.", "Our own script averages the atoms' charges, and gives any maximum of the density on a bond between two like atoms of a non-metal or metalloid to those atoms.", "The values leave out spin–orbit coupling.", "The remaining notes are on the crystal's structure and ground state.", "The gap of a halide in r²SCAN is typically 25 to 35% too narrow, by our tests."], "structure": {"cell": {"a": 6.092, "b": 6.482, "c": 7.493, "beta": 111.21}, "sites": [["K", "2e", 0.0692, 0.25, 0.208], ["Be", "2e", 0.7421, 0.25, 0.5], ["Ac", "2e", 0.3865, 0.25, 0.8121], ["F", "2e", 0.4961, 0.25, 0.5161], ["F", "2e", 0.9352, 0.25, 0.7032], ["F", "4f", 0.2281, 0.5613, 0.6156], ["F", "4f", 0.2893, 0.4983, 0.0313]], "relaxed_in": "r²SCAN", "starting_structure": "a guess, made by putting other elements into another crystal's structure, and relaxing or resizing it with learned potentials"}, "values": {"mean_charges_e": {"K": 0.91, "Be": 1.78, "Ac": 2.51, "F": -0.87}, "mean_basin_volumes_Å3": {"K": 20.1, "Be": 1.3, "Ac": 21.0, "F": 15.9}}, "ground_state": {"method": "r²SCAN", "program": "our DFT code", "energy_above_hull_meV_per_atom": 35, "magnetic_order": "none"}, "run_times": {"this_property": ["Our DFT code, r²SCAN single point with Bader charges (18 atoms, 150 k-points): 23 s on 16 vCPUs (Intel Xeon)."]}}